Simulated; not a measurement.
{"formula": "Ba4YPt3O12", "space_group": "C2/m", "property": "a calculation that gave no result", "of": {"calculation": "the phonons' Boltzmann equation", "settings": {"functional": "r2SCAN", "temperature": 300, "grain": 100}}, "method": {"name": "the phonons' Boltzmann equation, for the crystal as relaxed in r²SCAN", "program": "dft"}, "notes": ["The remaining notes are on the crystal's structure and ground state.", "Without a U, r²SCAN can turn an insulating oxide or halide with moments into a metal.", "r²SCAN can give a metal moments that are too large, or that the real one lacks, and can choose the wrong order."], "caution": "The crystal's structure or ground state is in some doubt; see the notes after the results.", "structure": {"cell": {"a": 10.168, "b": 5.848, "c": 11.058, "beta": 113.29}, "sites": [["Ba", "4i", 0.1308, 0, 0.3726], ["Ba", "4i", 0.2759, 0, 0.8643], ["Y", "2a", 0, 0, 0], ["Pt", "2d", 0, 0.5, 0.5], ["Pt", "4i", 0.4314, 0, 0.2336], ["O", "4i", 0.2361, 0, 0.0958], ["O", "4i", 0.3768, 0, 0.6061], ["O", "8j", 0.0101, 0.2581, 0.8594], ["O", "8j", 0.1128, 0.2773, 0.6452]], "relaxed_in": "r²SCAN", "starting_structure": "a guess, made by putting other elements into another crystal's structure, and relaxing or resizing it with learned potentials"}, "ground_state": {"method": "r²SCAN", "program": "dft", "energy_above_hull_meV_per_atom": 7, "magnetic_order": "ferromagnetic", "kind_of_order_is_decided_in_this_method": false}, "notes_on_the_results": {"notes": ["The conductivity isn't settled, since in 2 of the first 2 pairs of displaced supercells the electrons settled with other magnetic moments than the crystal's at rest. The supercells have other k-points and another smearing than the ground state, which can change a metal's moments too.", "The remaining notes are on the crystal's structure and ground state.", "The magnetic order is undecided, since a rougher run with opposed spins, which are slight within the atomic spheres, ended near or below parallel spins and wasn't followed up.", "The ground state's Fermi level lies about 0.2 eV below a gap of about 2.3 eV, with 1 hole between them for every 20 atoms. A functional without exact exchange, or a high symmetry, can spread out a carrier that the real crystal traps."]}, "run_times": {"this_calculation": ["Drawing of randomly displaced supercells: 2 s on 4 vCPUs (AMD EPYC).", "r²SCAN single point, 4 runs (spin-polarised): from 2.2 min (60 atoms, 3×3×3 k-mesh) to 6.1 min (100 atoms, 15 k-points) on 16 vCPUs, summing to 14 min.", "Together these used 3.7 vCPU-hours."]}}